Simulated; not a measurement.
{"formula": "MgB12H12", "space_group": "Cc", "property": "Bader charges", "method": {"name": "r²SCAN+rVV10, with Bader's analysis of the density", "program": "our DFT code", "known_error": "In our tests on over 100 crystals, our DFT code's and VASP's mean charges of an element differed by 0.01 e in the median, and by about 0.3 e at most, in perchlorates, where our DFT code's match a calculation with all the electrons."}, "notes": ["Sites are numbered by element in the order of the structure's list, and are given only where an element's atoms differ by 0.05 e or more.", "A Bader charge is not an oxidation state: in a salt it's usually smaller, and in an alloy it also counts how the atoms share the space.", "Our own script averages the atoms' charges, and gives any maximum of the density on a bond between two like atoms of a non-metal or metalloid to those atoms.", "The remaining notes are on the crystal's structure and ground state.", "The gap in r²SCAN+rVV10 is typically 20 to 30% too narrow, by our tests."], "values": {"mean_charges_e": {"Mg": 1.77, "B": 0.5, "H": -0.64}, "charges_of_unlike_sites_e": {"B1": 0.58, "B2": 0.58, "B3": 0.44, "B4": 0.36, "B5": 0.61, "B6": 0.46, "B7": 0.42, "B8": 0.63, "B9": 0.36, "B10": 0.48, "B11": 0.41, "B12": 0.63, "H1": -0.65, "H2": -0.65, "H3": -0.66, "H4": -0.62, "H5": -0.67, "H6": -0.61, "H7": -0.68, "H8": -0.61, "H9": -0.64, "H10": -0.67, "H11": -0.65, "H12": -0.63}, "mean_basin_volumes_Å3": {"Mg": 6.1, "B": 6.6, "H": 9.9}}, "structure": {"cell": {"a": 6.517, "b": 11.862, "c": 10.852, "beta": 92.34}, "sites": [["Mg", "4a", 0.0111, 0.177, -0.0104], ["B", "4a", 0.0334, 0.1592, 0.6589], ["B", "4a", 0.0782, 0.2819, 0.5697], ["B", "4a", 0.0859, 0.039, 0.5673], ["B", "4a", 0.1595, 0.2355, 0.4236], ["B", "4a", 0.1668, 0.0872, 0.4208], ["B", "4a", 0.2401, 0.1623, 0.5585], ["B", "4a", 0.2511, 0.3431, 0.949], ["B", "4a", 0.3282, 0.4172, 0.0864], ["B", "4a", 0.3261, 0.269, 0.0849], ["B", "4a", 0.4037, 0.2201, 0.9398], ["B", "4a", 0.4129, 0.4619, 0.9395], ["B", "4a", 0.4572, 0.3404, 0.8482], ["H", "4a", 0.063, 0.1591, 0.7679], ["H", "4a", 0.0777, 0.343, 0.9071], ["H", "4a", 0.1528, 0.0463, 0.1138], ["H", "4a", 0.1365, 0.3676, 0.6154], ["H", "4a", 0.2035, 0.2188, 0.1443], ["H", "4a", 0.2101, 0.4683, 0.1451], ["H", "4a", 0.2757, 0.2877, 0.3616], ["H", "4a", 0.2879, 0.0383, 0.3618], ["H", "4a", 0.3349, 0.1349, 0.8958], ["H", "4a", 0.35, 0.453, 0.3908], ["H", "4a", 0.4131, 0.1651, 0.6], ["H", "4a", 0.4266, 0.3404, 0.7398]], "relaxed_in": "r²SCAN+rVV10", "starting_structure": "a guess, made by putting other elements into another crystal's structure, and relaxing or resizing it with learned potentials"}, "ground_state": {"method": "r²SCAN+rVV10", "program": "our DFT code", "energy_above_hull_meV_per_atom": 0, "magnetic_order": "none"}, "notes_on_the_results": {"notes": ["The basins leave out 3% of the cell, where the density is under 0.001 electrons per bohr³."]}, "run_times": {"this_property": ["Our DFT code, r²SCAN+rVV10 single point with Bader charges (50 atoms, 96 k-points): 21 s on 16 vCPUs (AMD EPYC)."]}}